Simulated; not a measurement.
{"formula": "Cs2Li3AlO4", "space_group": "Ibam", "property": "effective masses", "method": {"name": "r²SCAN without spin–orbit coupling or phonons, as the bare bands' conductivity masses, averaged over each edge's carriers at 300 K", "program": "The DFT code and BoltzTraP2 26.3.1", "known_error": "We have no test on bands as narrow as its holes', whose masses depend strongly on the functional, and whose real carriers often hop as small polarons, while in our tests the electrons' masses of 12 semiconductors were 8% off HSE06's."}, "notes": ["A carrier's mass is the harmonic mean over directions.", "The distance to the next band is the least at one k-point, among the states within 0.1 eV of the edge.", "Coordinates of k are in the reciprocal axes of the conventional cell.", "The remaining notes are on the crystal's structure and ground state.", "The gap in r²SCAN is typically 20 to 30% too narrow, by our tests."], "values": {"electron_mass_mₑ": 0.74, "electron_masses_by_direction_mₑ": {"along b": 0.61, "along a": 0.64, "along c": 1.1}, "electron_density_of_states_mass_mₑ": 1.1, "effective_density_of_conduction_states_at_300_K_per_cm3": 3e+19, "conduction_bottom_at": "Γ", "distance_to_the_next_conduction_band_eV": 0.01, "hole_mass_mₑ": 4.5, "hole_masses_by_direction_mₑ": {"along b": 2.3, "along a": 5.3, "along c": 28}, "hole_density_of_states_mass_mₑ": 5.7, "effective_density_of_valence_states_at_300_K_per_cm3": 3.4e+20, "valence_top_at": "zone-boundary point k = (0, 0, 1)", "distance_to_the_next_valence_band_eV": 0.07}, "structure": {"cell": {"a": 4.978, "b": 9.873, "c": 11.87}, "sites": [["Cs", "8j", 0.2388, 0.1275, 0], ["Li", "4a", 0, 0, 0.25], ["Li", "8g", 0, 0.2399, 0.25], ["Al", "4b", 0.5, 0, 0.25], ["O", "16k", 0.2231, 0.3868, 0.1786]], "relaxed_in": "r²SCAN", "starting_structure": "a guess, made by putting other elements into another crystal's structure, and relaxing or resizing it with learned potentials"}, "ground_state": {"method": "r²SCAN", "program": "dft", "energy_above_hull_meV_per_atom": 0, "magnetic_order": "none"}, "run_times": {"this_property": ["r²SCAN single point with band energies, 5 runs (20 atoms, 45 k-points): from 8 s (bands at 54 k-points) to 22 s (bands at 320 k-points) on 16 vCPUs (AMD EPYC), summing to 78 s.", "BoltzTraP2, band interpolation and Boltzmann transport (20 atoms, 9 bands, 556 irreducible k-points): 6 s on 4 vCPUs (AMD EPYC).", "Together these used 21 vCPU-minutes."]}}